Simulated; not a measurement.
{"reaction": "NiHCl + H2 → NiH2 + HCl", "what": "Hydrogenolysis in the gas: one H of H2 takes the place of Cl on Ni, and that leaves with the other.", "about": "One reaction of two uncharged molecules in the gas. The first is a precursor for atomic layer or chemical vapour deposition, a fragment of one or the product of its earlier exchanges, and the other a co-reactant, etchant, by-product or radical that it may meet. Such reactions run where doses overlap, and are only analogues of those on a surface. The reaction was listed by rule, so the same pair may react faster in another way, and its molecules may never have been made. Each is taken as a monomer, though some, such as BH3 and many of Al's, dimerise. Formulas show which atoms are joined, and no multiple bonds.", "method": {"program": "PySCF 2.15.1, in Gaussian basis sets with density fitting. Elements beyond Kr have scalar-relativistic core potentials, and lighter ones no relativity.", "search": "The learned potential OrbMol-v2 searched each molecule's shapes, conformers and spins. It sought the path from random guesses with the bonds half made, and by drawing the free molecules together, and followed each saddle down on both sides. Isomers of one complex are taken to interconvert freely.", "structures": "The lowest few forms of each molecule and the lowest path's saddles were relaxed in ωB97X-D3(BJ), in def2-TZVP with def2-SVP on C and H. So were that path's intermediates, and the reactants' complex and the deepest one where the potential binds them by over 34 kJ/mol, in one whole spin. That functional also gave the harmonic vibrations (by finite differences), the dipoles, the Mayer bond orders and the Hirshfeld charges, whose free atoms are spherical, spin-restricted Hartree–Fock ones.", "energies": "Single points on those structures in def2-TZVPD, with no counterpoise correction. ωB97M-V is the main method, and each molecule has the spin that is lowest in it. Open shells are unrestricted, and so is a singlet saddle, pair's complex or molecule with a partly filled d shell, where ωB97X-D3(BJ) finds that lower. Those states were tested for stability only in that functional, from which the others start. The d⁰ molecules of Cr, Ru and Os were tested too, unless a doubt says otherwise, but are taken as open shells only where all four functionals prefer that by 8 kJ/mol or more, since exact exchange favours it. Other singlet molecules are restricted and untested. r²SCAN has no exact exchange, and usually puts barriers too low. Spin–orbit coupling is left out, but for the levels of free O, OH and halogen atoms, which are from separate first-order PBE0 runs in our DFT code.", "CCSD(T)": "On restricted Hartree–Fock orbitals with a frozen core, in def2-TZVPP, plus MP2's change on going to def2-QZVPP. It isn't extrapolated to a complete basis. Transition metals' outer s and p shells, and the d shells of Ga to Br and In to I, are correlated in these valence bases with no counterpoise correction, which overbinds their saddles and complexes (by up to 26 kJ/mol, or 39%, in a few tests in MP2).", "thermal_terms": "Ideal gases at 1 bar, of rigid rotors with unscaled harmonic vibrations, each in one conformer. The entropy of modes under about 100 cm⁻¹ is damped by Grimme's formula. All the methods share these terms.", "rates": "Transition-state theory from the free reactants over each saddle, with Eckart's tunnelling. That is in series with their meeting, as hard spheres 5 Å across, and with the products' parting, by detailed balance with such a meeting (or for a single product, with its falling apart at kT/h). They're forward rates, in the limit of high pressure, with any complex in a steady state. An error of 10 kJ/mol changes one eightfold at 300 °C. The shared entropies' error can be tenfold too, and isn't in the spread."}, "known_errors": ["Against measurements on small molecules, ωB97M-V missed three of our five marks. Its reaction enthalpies are off by 7 kJ/mol on average (8%) in 27 cases with no transition metal, which passed, and by 20 (24%) in 14 with one, which missed. Its 16 rates of abstraction are off threefold on average, which passed. Its 12 other rates are off twentyfold, and their changes between like cases by 106%, which missed. The worst are its only two of transition metals: Ti(NMe2)4 with NH3 is ten million times too slow, for no known reason, and Fe(CO)4 with H2, which changes spin, 20,000 times too fast. Its 20 activation energies are off by 7 kJ/mol (42%), which missed. In that order CCSD(T), which lacks that Ti case, is off by 6%, 16%, elevenfold, eightfold and 21%. Four more cases have no calculated rate. Nearly all the rates are of silanes and germanes, and none is of Mo, W, Ru, Rh or Ir, nor of an exchange between centres, a silylation, an addition to an oxo or a transfer of O.", "In 47 random cases with a rate, most of them small, a separate search from other random starts gave one over ten times higher in 1 (2%), by 300,000 times, and over ten times lower in 2.", "DFT refines only the potential's lowest saddle for a stage, unless that fails. "], "molecules": {"NiHCl": {"spin": "triplet", "other_spins_over_it_kJ_mol": {"singlet, as one determinant that mixes spins (⟨S²⟩ is 0.75 in ωB97M-V), so the pure spin's gap can be twice this": {"ωB97M-V": 43.7, "PW6B95-D3(BJ)": 40.1, "PBE0-D3(BJ)": 46.0, "r²SCAN-D4": 38.9}}, "reacting_bonds": ["Ni–Cl 2.12 Å, order 0.98"], "charges_e": ["Ni +0.42"], "dipole_D": 2.62, "symmetry_number": 1}, "H2": {"spin": "singlet", "reacting_bonds": ["H–H 0.76 Å, order 1.00"], "dipole_D": 0.0, "symmetry_number": 2}, "NiH2": {"spin": "triplet", "other_spins_over_it_kJ_mol": {"singlet": {"ωB97M-V": 4.8, "PW6B95-D3(BJ)": 4.3, "PBE0-D3(BJ)": 11.1, "r²SCAN-D4": -6.2}}, "reacting_bonds": ["Ni–H 1.54 Å, order 0.93"], "charges_e": ["Ni +0.29"], "dipole_D": 1.99, "symmetry_number": 2}, "HCl": {"spin": "singlet", "reacting_bonds": ["H–Cl 1.28 Å, order 0.99"], "dipole_D": 1.26, "symmetry_number": 1}}, "reaction_enthalpy_at_298_K_kJ_mol": {"ωB97M-V": 135.0, "PW6B95-D3(BJ)": 140.7, "PBE0-D3(BJ)": 136.7, "r²SCAN-D4": 140.5, "CCSD(T)": 142.8, "range": "7.8 kJ/mol, 6% of their mean size", "signs": "agree"}, "of_which_zero_point_kJ_mol": 1.0, "reaction_entropy_at_298_K_J_mol_K": 12.0, "ωB97M-V_reaction_free_energy_at_1_bar_kJ_mol": {"100 °C": 130.6, "200 °C": 129.7, "300 °C": 128.9, "400 °C": 128.3}, "paths": [{"whole_spin": "triplet", "tries": 64, "path": "The lowest found. A lower one may exist.", "stages": [{"no_saddle_in_DFT": "On the potential the free products can fall together into the reactants' complex with no barrier. ωB97X-D3(BJ) single points at 19 places on that approach, from +1 to -162 kJ/mol over those molecules in their lowest spins, rise by 4 kJ/mol, so there may be a barrier of up to about that, but a search from their top found no saddle of this reaction."}]}], "rates": {"no_saddle": "The methods enter only by the reaction's free energy, so their agreement says nothing of the rate's error.", "°C": [100, 200, 300, 400], "log10_rate_constant_cm3_per_molecule_and_s": {"ωB97M-V": [-27.6, -23.6, -21.0, -19.2], "PW6B95-D3(BJ)": [-28.4, -24.2, -21.5, -19.6], "PBE0-D3(BJ)": [-27.9, -23.8, -21.1, -19.3], "r²SCAN-D4": [-28.4, -24.2, -21.5, -19.6], "CCSD(T)": [-28.7, -24.5, -21.7, -19.8], "range": [1.1, 0.9, 0.7, 0.6]}, "ωB97M-V_log10_chance_per_collision": [-18.8, -14.8, -12.3, -10.5], "ωB97M-V_limited_at_300_°C_by": "the products' parting, so this is only a ceiling, and the need to line up can make the real rate far lower"}, "doubts": ["Some of these results are doubtful; see the notes after them."], "notes_on_the_results": {"doubts": ["CCSD(T) is unsure for NiHCl, whose T1 diagnostic is 0.046.", "CCSD(T) is unsure for NiH2, whose T1 diagnostic is 0.069.", "NiH2 is lower as a singlet in r²SCAN-D4 (6 kJ/mol), but every method's values are for the triplet.", "A stage of the triplet path has no saddle in DFT, and its rate takes that stage to be no bottleneck."]}, "run_times": ["search over shapes, conformers and spins, with the learned potential OrbMol-v2, 4 runs (2 to 3 atoms): 10 to 13 s each on 4 vCPUs (AMD EPYC, Intel Xeon).", "ωB97X-D3(BJ) relaxations and vibrations, and single points in four functionals, in PySCF, 2 runs (3 atoms): 75 to 128 s each on 16 vCPUs (AMD EPYC).", "ωB97X-D3(BJ) relaxations and vibrations, and single points in four functionals, in PySCF, 2 runs (2 atoms): 8 s each on 4 vCPUs (AMD EPYC).", "search for a reaction's path, with the learned potential OrbMol-v2 (5 atoms): 56 s on 16 vCPUs (Intel Xeon).", "ωB97X-D3(BJ) single points along a path, and a saddle search from its top, in PySCF (5 atoms): 1,218 s on 4 vCPUs (AMD EPYC).", "CCSD(T) in a triple-zeta basis, and MP2 in that and a quadruple-zeta one, in PySCF, 4 runs (2 to 3 atoms): 4 to 320 s each on 4 vCPUs (AMD EPYC, Intel Xeon)."]}